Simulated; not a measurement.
{"series": "Pairs of Cd on a site of Ga with a defect on a site of P in zinc-blende GaP, at the charge 0", "what_changes": "the partner", "about": "These values are gathered from the members' own records, and the series may have further members that aren't given here. A pair of members is compared in the methods that have both. The methods disagree on it if two put it in opposite orders, each by more than any stated margin, and it's otherwise too close to tell if one is within that margin. Signs are counted likewise. A percentage is null where the mean size is within the margin. Agreement between methods doesn't show that they're right.", "quantities": [{"quantity": "the relaxation volume, in Å³", "methods_and_checks": ["Plane-wave PAW DFT, from supercells' stresses, with each method on its own lattice. Against measurements, and as a share of their mean size, HSE06 missed the volumes of 12 dopants in Si, Ge, GaAs and diamond by 20% on average, the pressure shifts of 16 levels in Si, Ge, GaAs and InP by 19%, and the traceless dipoles of 6 defects in Si and diamond by 26%, with every clear sign right. Most of those levels' shifts are largely the band's own. No other host was checked, and so no oxide or nitride."], "members": [{"member": "O on a site of P", "HSE06": -8.0, "DD-r²SCAN": -8.6, "r²SCAN": -8.5}, {"member": "S on a site of P", "HSE06": 9.3, "DD-r²SCAN": 9.3, "r²SCAN": 9.5}, {"member": "Te on a site of P", "HSE06": 23.3, "DD-r²SCAN": 23.4, "r²SCAN": 23.7}, {"member": "a vacancy of P", "HSE06": -8.9, "DD-r²SCAN": -9.6, "r²SCAN": -10.3}], "agreement": {"margin": 0.7, "all methods": {"on_each_member's_sign": {"agree": 4, "disagree": 0}, "on_each_pair's_order": {"agree": 6, "disagree": 0}}, "DD-r²SCAN against HSE06": {"on_each_member's_sign": {"agree": 4, "disagree": 0}, "on_each_pair's_order": {"agree": 6, "disagree": 0}, "mean_difference": -0.3, "mean_absolute_difference_as_percent_of_the_mean_size": 2.8, "mean_absolute_difference_in_changes_between_members_as_percent_of_their_mean_size": 2.6}, "r²SCAN against HSE06": {"on_each_member's_sign": {"agree": 4, "disagree": 0}, "on_each_pair's_order": {"agree": 6, "disagree": 0}, "mean_difference": -0.325, "mean_absolute_difference_as_percent_of_the_mean_size": 5.1, "mean_absolute_difference_in_changes_between_members_as_percent_of_their_mean_size": 5.4}}}]}